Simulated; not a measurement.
{"property": "segregation of a dopant, solute or vacancy to a planar fault", "host": "SiC", "host_structure": "4H", "fault": "triple Shockley stacking fault (5,3) on (0 0 0 1)", "guest": "Al on a site of Si, at a charge of −1", "series": ["Guests on sites of Si at the triple Shockley stacking fault (5,3) on (0 0 0 1) in 4H-SiC"], "definition": "A segregation energy is that of the cell with the guest at a site, less that with it at the reference, 14.2 Å from the fault's middle. A negative one means that the fault binds the guest. The fault's numbers are Zhdanov's, counted towards the Si face. The cell has a uniform background of opposite charge, and no free carriers. The record is for this charge alone, which needn't be the stable one. The fault is polar: in r²SCAN an electron's potential energy steps by −0.251 eV across it, as the height rises towards the cation face. So a negative guest lies 0.251 eV higher anywhere below the fault, until free carriers screen the step. Its energies are shifted to count from the crystal on the other side, with the repeated cell's own field taken out. Every method takes r²SCAN's step, so they agree more than they otherwise would. The perfect crystal has two unlike sites, and the reference is the lower, which is hexagonal. Far from the fault the cubic one lies 0.008 eV higher in r²SCAN, and that much of such a site's energy isn't the fault's doing.", "method": "r²SCAN in VASP 6.6.1, with plane waves and PAW, in a fixed periodic cell of 288 sites, in which the faults lie 30 Å apart and the guest 10.7 Å from its images. The learned potential PET-MAD, which knows no charge, relaxed 24 starts, with the guest or its neighbours pushed off each site. r²SCAN relaxed every atom, from each ideal site, shaken and without symmetry. It took the PAW files C, Si and Al, and our own optimiser moved the atoms. Any Bader charges are critic2's, on VASP's grid, and any moments are within the PAW spheres. The plane waves had a cutoff of 500 eV, with Gaussian smearing of 0.01 eV, and energies are taken to zero width. The k-mesh was 2×2×1, shifted off Γ. Each final structure was run with and without spin, unless it had closed shells and a gap of over 0.4 eV, and the lower state kept. HSE06 and PBEsol repeated the main sites as single points on r²SCAN's structures, at 500 and 500 eV. The structures were scaled by 1.001 for PBEsol, which brings the pure host to that functional's own volume. HSE06 began from r²SCAN's spin, at the one k-point (¼, ¼, ¼) and with a coarser grid for the orbitals, and its energies add r²SCAN's change from those to its own mesh and grid. There is no spin–orbit coupling, and no vibration or temperature. Neighbours are listed out to 2.30 Å, or to 1.22 times the nearest one's distance if that is more. The clean fault's and the perfect crystal's values are from smaller cells, with their own meshes and cutoffs. VASP's warning BRMIX is harmless where it comes from starting a charged cell with neutral atoms' densities.", "known_errors": "No segregation energy has been checked against a measurement. Wider or longer cells moved ten guests' energies by 0.003 eV (3%) on average, and at most by 0.019. A search with about three times the starts, and harder shakes, changed one of 32 cases drawn at random by over 0.01 eV: an interstitial H, by 0.08. None of those guests had a lone pair. Any checks and tests that are quoted were made in another program, our DFT code, on like cells. On 33 cases in semiconductors, the two programs' segregation energies differed on average by 0.005 eV (2%) in r²SCAN and 0.004 (2%) in HSE06, and at most by 0.04 of 1.5 eV.", "segregation_energy_on_the_site_nearest_the_fault's_middle_eV": {"r2SCAN": 0.134, "HSE06": 0.134, "PBEsol": 0.137}, "agreement": "The methods agree on the sign. They span 0.003, or 2% of their mean size.", "lowest_site_near_the_fault": {"height_ang": 1.57, "segregation_energy_eV": {"r2SCAN": 0.067, "HSE06": 0.065, "PBEsol": 0.068}}, "sites": [{"height_ang": -0.95, "segregation_energy_eV": {"r2SCAN": 0.134, "HSE06": 0.134, "PBEsol": 0.137}, "r2SCAN": {"without_the_guest": {"stacking": "cubic", "neighbours_ang": "4 C at 1.884"}, "neighbours_ang": "3 C at 1.969, 1 C at 1.979", "move_off_the_site_ang": 0.0, "bader_charge_e": 2.3, "gap_on_a_mesh_that_misses_the_band_edges_eV": 2.36}}, {"height_ang": 1.57, "segregation_energy_eV": {"r2SCAN": 0.067, "HSE06": 0.065, "PBEsol": 0.068}, "r2SCAN": {"without_the_guest": {"stacking": "hexagonal", "neighbours_ang": "3 C at 1.885, 1 C at 1.893"}, "neighbours_ang": "3 C at 1.971, 1 C at 1.981", "move_off_the_site_ang": 0.0, "bader_charge_e": 2.3, "gap_on_a_mesh_that_misses_the_band_edges_eV": 2.27}}, {"height_ang": -3.46, "segregation_energy_eV": {"r2SCAN": 0.205}, "r2SCAN": {"without_the_guest": {"stacking": "cubic", "neighbours_ang": "3 C at 1.883, 1 C at 1.888"}, "neighbours_ang": "3 C at 1.970, 1 C at 1.979", "move_off_the_site_ang": 0.0, "bader_charge_e": 2.3, "gap_on_a_mesh_that_misses_the_band_edges_eV": 2.3}}, {"height_ang": 4.09, "segregation_energy_eV": {"r2SCAN": 0.078}, "r2SCAN": {"without_the_guest": {"stacking": "cubic", "neighbours_ang": "4 C at 1.884"}, "neighbours_ang": "3 C at 1.972, 1 C at 1.982", "move_off_the_site_ang": 0.01, "bader_charge_e": 2.3, "gap_on_a_mesh_that_misses_the_band_edges_eV": 2.15}}, {"height_ang": -13.53, "segregation_energy_eV": {"r2SCAN": 0.259}, "r2SCAN": {"without_the_guest": {"stacking": "cubic", "neighbours_ang": "4 C at 1.884"}, "neighbours_ang": "3 C at 1.972, 1 C at 1.982", "move_off_the_site_ang": 0.01, "bader_charge_e": 2.3, "gap_on_a_mesh_that_misses_the_band_edges_eV": 1.99}}, {"height_ang": 14.15, "role": "the reference", "stands_at_eV": 0.0, "r2SCAN": {"without_the_guest": {"stacking": "hexagonal", "neighbours_ang": "3 C at 1.885, 1 C at 1.892"}, "neighbours_ang": "3 C at 1.972, 1 C at 1.980", "move_off_the_site_ang": 0.0, "bader_charge_e": 2.3, "gap_on_a_mesh_that_misses_the_band_edges_eV": 1.97}}], "clean_fault_r2SCAN": {"energy_mJ_per_m2": -3.8, "expansion_along_the_normal_ang": -0.014, "volume_for_each_site_ang3": 10.31}, "perfect_crystal_r2SCAN": {"space_group": "P6_3mc (186)", "unstrained_cell_to_which_the_indices_refer": {"a_ang": 3.076, "b_ang": 3.076, "c_ang": 10.071, "alpha": 90.0, "beta": 90.0, "gamma": 120.0}, "bulk_modulus_at_fixed_shape_and_sites_GPa": 228, "unstrained_gap_on_its_own_denser_mesh_eV": 2.61}, "structures_r2SCAN": {"about": "The atoms are those nearest the guest, in Å from it, with z along the fault's normal.", "cell_ang": [[9.228, -5.328, 0.0], [0.0, 10.655, 0.0], [-1.538, -0.888, 30.199]], "at_a_height_of_-0.95_ang": ["Al 0.000 0.000 0.000", "C 0.000 1.857 -0.655", "C 1.609 -0.928 -0.655", "C -1.609 -0.929 -0.655", "C 0.001 0.000 1.979", "Si -1.549 -2.655 -0.010", "Si -3.074 -0.014 -0.010", "Si -1.549 -0.894 -2.501", "Si 0.000 1.788 -2.501", "Si 1.525 2.670 -0.010", "Si 1.549 -0.894 -2.501", "Si 3.075 -0.014 -0.010", "Si 1.550 -2.655 -0.010", "Si -1.524 2.670 -0.010", "Si -1.527 0.882 2.524", "Si 0.001 -1.764 2.524", "Si 1.528 0.883 2.524"], "at_the_reference": ["Al 0.000 0.000 0.000", "C -1.609 -0.929 -0.662", "C 1.609 -0.928 -0.662", "C 0.000 1.857 -0.662", "C 0.000 0.000 1.980", "Si 1.524 2.671 -0.013", "Si 3.075 -0.015 -0.013", "Si -1.527 -0.881 2.520", "Si -1.551 -2.655 -0.013", "Si 1.551 -2.655 -0.013", "Si -3.075 -0.015 -0.013", "Si -1.524 2.671 -0.013", "Si 1.527 -0.881 2.520", "Si 0.000 1.763 2.520", "Si 0.000 1.788 -2.507", "Si -1.548 -0.894 -2.507", "Si 1.549 -0.894 -2.507"]}, "run_times": ["r²SCAN relaxation of the perfect crystal, in VASP (8 atoms): 614 s on 16 vCPUs (AMD EPYC).", "r²SCAN relaxation of a fault, with single points of it and of the perfect crystal, in VASP, 2 runs (24 to 48 atoms): 585 to 2,014 s each on 32 vCPUs (AMD EPYC, Intel Xeon).", "a search of a guest's sites and forms on the learned potential PET-MAD (288 atoms): 205 s on 16 vCPUs (AMD EPYC).", "r²SCAN runs of the wide cell without a guest, in VASP, 2 runs (288 atoms): 1,351 to 6,563 s each on 32 vCPUs (AMD EPYC).", "r²SCAN relaxation and single point of a guest at one site, in VASP, 6 runs (288 atoms): 3,752 to 4,994 s each on 32 vCPUs (AMD EPYC).", "HSE06 single points on r²SCAN's structures, in VASP, 3 runs (288 atoms): 2,859 to 3,533 s each on 32 vCPUs (AMD EPYC).", "PBEsol search for the perfect crystal's volume, in VASP (8 atoms): 41 s on 16 vCPUs (AMD EPYC).", "PBEsol single points on r²SCAN's structures, in VASP, 3 runs (288 atoms): 448 to 638 s each on 32 vCPUs (AMD EPYC)."]}